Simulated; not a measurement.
{"series": "180° walls in monolayers of SnS's type, with Ge and Se above, X and Se below", "what_changes": "the element X", "about": "These values are gathered from the members' own records, and the series may have further members that aren't given here. A pair of members is compared in the methods that have both. The methods disagree on it if two put it in opposite orders, each by more than any stated margin, and it's otherwise too close to tell if one is within that margin. Signs are counted likewise. A percentage is null where the mean size is within the margin. Agreement between methods doesn't show that they're right.", "quantities": [{"quantity": "the lower wall's energy in the wider stripes, in meV/Å", "methods_and_checks": ["Plane-wave PAW DFT in VASP, for free-standing layers with static nuclei, each in its method's own structure. Each layer's type of structure is assumed, and it may never have been made in that form. These walls weren't checked against measurements."], "members": [{"member": "GeSe", "note": "Its own record lists a doubt.", "r²SCAN+rVV10": 160.98, "PBEsol": 31.0, "LDA": 29.51}, {"member": "PbGeSe₂ (Ge and Se above, Pb and Se below)", "r²SCAN+rVV10": 62.47, "PBEsol": 35.95, "LDA": 34.75}, {"member": "SnGeSe₂ (Ge and Se above, Sn and Se below)", "note": "Its own record lists a doubt.", "r²SCAN+rVV10": 106.54, "PBEsol": 29.81, "LDA": 28.48}], "agreement": {"margin": 0.1, "all methods": {"on_each_member's_sign": {"agree": 3, "disagree": 0}, "on_each_pair's_order": {"agree": 1, "disagree": 2}}, "PBEsol against r²SCAN+rVV10": {"on_each_member's_sign": {"agree": 3, "disagree": 0}, "on_each_pair's_order": {"agree": 1, "disagree": 2}, "mean_difference": -77.7, "mean_absolute_difference_as_percent_of_the_mean_size": 70.7, "mean_absolute_difference_in_changes_between_members_as_percent_of_their_mean_size": 105.0}, "LDA against r²SCAN+rVV10": {"on_each_member's_sign": {"agree": 3, "disagree": 0}, "on_each_pair's_order": {"agree": 1, "disagree": 2}, "mean_difference": -79.1, "mean_absolute_difference_as_percent_of_the_mean_size": 71.9, "mean_absolute_difference_in_changes_between_members_as_percent_of_their_mean_size": 105.3}}}]}